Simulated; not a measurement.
{"title": "Diffusion of Cd through Ni₂Si, as an interstitial", "series": ["Cd in silicides, between the sites", "Guests in Ni₂Si, between the sites"], "method": "Plane-wave PAW DFT in our DFT code, in a neutral periodic cell of the ideal crystal, of fixed size, at 0 K, with no zero-point energy or spin–orbit coupling. The learned potential PET-OMat-S 1.0 proposed starting structures, and gives none of the values. r²SCAN relaxed them with quicker settings: a 2×2×2 k-mesh, a smearing of 0.2 eV, coarser grids, larger cores for a host's late metals, and plane waves that fade out around 390 eV. r²SCAN's energies are single points at those structures, on a 7×7×6 mesh (interpolated from a coarser one) with that cutoff at 510 eV and a search for lower electronic and magnetic states, and are extrapolated from a smearing of 0.1 eV to none. PBEsol, RPBE and optB86b-vdW gave single points on the coarse mesh, with spin only where r²SCAN has moments and with those structures stretched to each one's own lattice, and take r²SCAN's correction for the mesh.", "search": "The potential found 36 forms and tried 155 paths between them. r²SCAN then made 40 relaxations, screened the saddles that could matter by single points, and made 32 climbing-image elastic bands, from bent starts. No saddle's vibrations were calculated. The search lets the guest push out a host atom that stays near, but adds no other defect to the ideal crystal. This is diffusion through the perfect lattice, while in a real film grain boundaries are often much faster.", "definitions": "The migration barrier is the highest saddle of the lowest path found on which the guest can travel without end, over the defect's lowest form. The highest saddle over the guest's own element is the solution energy plus the barrier. The guest comes from hexagonal close-packed Cd. A relaxation volume is by how much the defect would swell the crystal at a fixed shape (which the bulk modulus also assumes), and directions are on the conventional cell's three axes.", "known_errors": "Interstitials' barriers in compounds haven't been checked against measurements. In tests, a final mesh 1.6 times as dense moved 9 barriers by 0.01 eV on average (0.4% of their size, and 0.03 eV at most), and 21 vacancies' formation energies by 0.03 eV on average (1.4% of their size, and 0.13 eV at most). Cells of twice the size moved 14 barriers by 0.09 eV on average (3.0% of their size, and 0.39 eV at most), and 12 vacancies' formation energies by 0.07 eV on average (2.3% of their size, and 0.29 eV at most). VASP in our DFT code's place moved 7 barriers by 0.01 eV on average (0.3% of their size, and 0.02 eV at most), and 4 vacancies' formation energies by 0.01 eV on average (0.3% of their size, and 0.02 eV at most). The search can miss a lower path or form. Of 53 routes that a test searched again, twice as hard and with other potentials, 4 ended with a saddle or a resting form over 0.1 eV lower, and 2 with one that much higher, by up to 23% of the barrier. ", "doubts": ["Some of these results are doubtful; see the notes after them."], "host": {"name": "Ni₂Si", "structure": "Co₂Si type", "space_group": "Pnma (62)", "r²SCAN lattice constants, Å": [4.93, 3.698, 7.01], "r²SCAN bulk modulus, GPa": 219, "supercell": "96 sites, at least 10.19 Å from their images", "formation energy, eV per atom": {"r²SCAN": -0.53, "PBEsol": -0.62, "RPBE": -0.51, "optB86b-vdW": -0.54}, "r²SCAN mean Bader charges, e": {"Ni": -0.28, "Si": 0.56}, "r²SCAN chemical potentials, in eV from the pure elements'": {"Ni-rich": {"Ni": 0.0, "Si": -1.58}, "Si-rich": {"Ni": -0.79, "Si": 0.0}}}, "values": {"migration barrier, eV": {"r²SCAN": 1.51, "PBEsol": 1.43, "RPBE": 1.33, "optB86b-vdW": 1.35}, "solution energy, eV": {"r²SCAN": 5.29, "PBEsol": 5.34, "RPBE": 4.81, "optB86b-vdW": 4.96}, "highest saddle over the guest's own element, eV": {"r²SCAN": 6.8, "PBEsol": 6.77, "RPBE": 6.14, "optB86b-vdW": 6.31}, "directions": "That barrier is for travel along [0 1 0] or any equivalent.", "migration barrier in all three dimensions, eV": {"r²SCAN": 1.74, "PBEsol": 1.56, "RPBE": 1.52, "optB86b-vdW": 1.51}, "agreement": "r²SCAN, PBEsol, RPBE and optB86b-vdW put the migration barrier from 1.33 to 1.51 eV, a spread of 12% of r²SCAN's value."}, "rates": {"about": "Each is log₁₀ of a rate in s⁻¹, as ν exp(−E/kT) with that functional's energy. ν is 1.9 THz, the frequency in a sine-shaped well of the limiting hop's r²SCAN height, length and mass. That leaves out the entropy and the number of equivalent hops, which can add two or more decades, and an error of 0.1 eV is 0.75 decades at 400 °C.", "one interstitial's passages over the highest saddle": {"100 °C": {"r²SCAN": -8.1, "PBEsol": -7.1, "RPBE": -5.7, "optB86b-vdW": -6.0}, "400 °C": {"r²SCAN": 1.0, "PBEsol": 1.5, "RPBE": 2.3, "optB86b-vdW": 2.2}, "800 °C": {"r²SCAN": 5.2, "PBEsol": 5.5, "RPBE": 6.0, "optB86b-vdW": 5.9}}}, "the lowest form, in r²SCAN": {"form": "The guest is on a site of Ni, 0.15 Å from its centre. Empty or shared site: Ni (3.3 Å from the guest). An atom of Ni (2.6 Å from the guest) lies off the sites, 2.07 Å from an atom of Si. An atom of Ni (3.9 Å from the guest) lies off the sites, 2.05 Å from an atom of Si.", "guest's nearest atoms' distances, Å": {"Si": [2.57, 2.6, 2.69, 2.71, 2.72], "Ni": [2.64, 2.65, 2.65, 2.65, 2.65, 2.69, 2.71, 2.71, 2.76, 3.16]}, "guest's Bader charge, e": 0.38, "guest's Bader volume, Å³": 13.3, "guest's moment, μB": 0.0, "relaxation volume, Å³": 28.1, "atoms around the guest (x y z from it, Å)": "Si 1.57 -1.97 -0.48; Si 1.52 2.00 -0.68; Ni -2.53 0.02 0.75; Ni -0.70 0.05 2.55; Ni 0.44 0.79 -2.49; Ni -1.61 -1.90 -0.91; Ni -1.61 1.87 -0.96; Ni 2.53 0.03 0.89; Si -1.35 -1.87 1.40; Ni 1.01 1.88 1.67; Ni 1.00 -1.81 1.76; Si -1.38 -0.18 -2.33; Si -1.33 1.94 1.36; Ni 2.27 -0.12 -1.56; Ni 0.44 -1.77 -2.58; Si 1.51 0.03 3.03"}, "the highest saddle, in r²SCAN": {"on a hop in which": "an atom of Ni moves 2.99 Å, an atom of Si moves 2.59 Å, the guest moves 2.53 Å and an atom of Ni moves 1.19 Å", "guest's nearest atoms' distances, Å": {"Ni": [2.32, 2.33, 2.45, 2.67, 2.72, 2.72, 2.72, 2.87, 2.94], "Si": [2.36, 2.65, 2.7]}, "guest's Bader charge, e": 0.21, "guest's Bader volume, Å³": 13.4, "guest's moment, μB": 0.0, "relaxation volume, Å³": 30.8, "atoms around the guest (x y z from it, Å)": "Ni -2.11 0.94 0.11; Ni 0.97 -1.72 1.24; Si 1.91 1.28 -0.53; Ni -0.21 -1.48 -1.95; Si -2.01 -1.09 1.35; Ni 2.26 -1.12 -0.88; Si -1.41 0.62 -2.22; Ni 1.84 0.71 1.87; Ni 0.32 2.56 0.85; Ni -0.74 0.76 2.50; Ni 1.15 0.58 -2.56; Ni -0.22 2.48 -1.55; Ni -2.68 -1.12 -1.01; Ni -1.22 -2.90 0.14; Si 1.00 -3.04 -0.53; Si 0.38 -1.08 3.30"}, "path": {"about": "Energies here are r²SCAN's with the quicker settings, over form A, which is the lowest with the final ones. These hops can be repeated without end, and each round advances the guest by 3.7 Å along [0 1 0] on average.", "forms": {"A": {"energy, eV": 0.0, "form": "The guest is on a site of Ni, 0.15 Å from its centre. Empty or shared site: Ni (3.3 Å from the guest). An atom of Ni (2.6 Å from the guest) lies off the sites, 2.07 Å from an atom of Si. An atom of Ni (3.9 Å from the guest) lies off the sites, 2.05 Å from an atom of Si."}, "B": {"energy, eV": 0.19, "form": "The guest is on a site of Ni, 0.08 Å from its centre. Empty or shared sites: Ni (2.5 Å from the guest), Ni (2.6 Å from the guest). An atom of Ni (2.6 Å from the guest) lies off the sites, 2.15 Å from an atom of Si. An atom of Ni (2.7 Å from the guest) lies off the sites, 2.2 Å from an atom of Ni. An atom of Ni (2.9 Å from the guest) lies off the sites, 2.1 Å from an atom of Si."}, "C": {"energy, eV": 0.4, "form": "The guest is on a site of Ni, 0.21 Å from its centre. Empty or shared sites: Ni (2.4 Å from the guest), Ni (3.9 Å from the guest). An atom of Ni (2.5 Å from the guest) lies off the sites, 2.1 Å from an atom of Si. An atom of Ni (2.9 Å from the guest) lies off the sites, 2.18 Å from an atom of Ni. An atom of Ni (4.2 Å from the guest) lies off the sites, 2.14 Å from an atom of Si."}, "D": {"energy, eV": 0.59, "form": "The guest is on a site of Si, 0.13 Å from its centre. Empty or shared site: Ni (2.2 Å from the guest). An atom of Si (2.7 Å from the guest) lies off the sites, 2.04 Å from an atom of Ni. An atom of Ni (2.7 Å from the guest) lies off the sites, 2.04 Å from an atom of Si."}, "E": {"energy, eV": 0.81, "form": "The guest is on a site of Si, 0.07 Å from its centre. Empty or shared sites: Ni (2.6 Å from the guest), Si (4.0 Å from the guest). An atom of Ni (2.5 Å from the guest) lies off the sites, 2.05 Å from an atom of Si. An atom of Si (3.4 Å from the guest) lies off the sites, 2.05 Å from an atom of Ni. An atom of Si (4.5 Å from the guest) lies off the sites, 2.13 Å from an atom of Ni."}, "F": {"energy, eV": 1.03, "form": "The guest is on a site of Si, 0.04 Å from its centre. Empty or shared site: Ni (5.3 Å from the guest). An atom of Si (4.6 Å from the guest) lies off the sites, 2.08 Å from an atom of Ni. An atom of Ni (5.7 Å from the guest) lies off the sites, 2.08 Å from an atom of Si."}}, "hops": [{"from": "A", "to": "B", "in which": "an atom of Ni moves 1.05 Å and an atom of Ni moves 1.03 Å", "top, eV": 0.33}, {"from": "B", "to": "A", "in which": "an atom of Ni moves 1.05 Å and an atom of Ni moves 1.03 Å", "top, eV": 0.33}, {"from": "A", "to": "C", "in which": "an atom of Ni moves 3.06 Å, the guest moves 2.79 Å, an atom of Ni moves 2.67 Å and an atom of Ni moves 1.16 Å", "top, eV": 1.46}, {"from": "C", "to": "D", "in which": "an atom of Ni moves 2.99 Å, an atom of Si moves 2.59 Å, the guest moves 2.53 Å and an atom of Ni moves 1.19 Å", "top, eV": 1.54}, {"from": "D", "to": "E", "in which": "an atom of Si moves 2.49 Å", "top, eV": 1.18}, {"from": "E", "to": "F", "in which": "an atom of Si moves 1.94 Å, an atom of Si moves 1.42 Å and an atom of Ni moves 1.21 Å", "top, eV": 1.29}, {"from": "F", "to": "E", "in which": "an atom of Si moves 1.94 Å, an atom of Si moves 1.42 Å and an atom of Ni moves 1.21 Å", "top, eV": 1.29}, {"from": "E", "to": "D", "in which": "an atom of Si moves 2.49 Å", "top, eV": 1.18}, {"from": "D", "to": "C", "in which": "an atom of Ni moves 2.99 Å, an atom of Si moves 2.59 Å, the guest moves 2.53 Å and an atom of Ni moves 1.19 Å", "top, eV": 1.54}, {"from": "C", "to": "A", "in which": "an atom of Ni moves 3.06 Å, the guest moves 2.79 Å, an atom of Ni moves 2.67 Å and an atom of Ni moves 1.16 Å", "top, eV": 1.46}]}, "notes_on_the_results": {"doubts": ["With the lowest interstitial the whole cell distorts (its far half by 0.10 Å), so that energy may depend much on the cell's size.", "With the highest saddle the whole cell distorts (its far half by 0.12 Å), so that energy may depend much on the cell's size."]}, "run_times": ["r²SCAN relaxation of the perfect supercell, in our DFT code (96 atoms): 31 s on 16 vCPUs (AMD EPYC).", "r²SCAN single points at the full cutoff, on the fine mesh with a search for lower electronic states, and on the coarse mesh, in our DFT code, 6 runs (96 to 97 atoms): 29 to 40 s each on one H100.", "single points in PBEsol, RPBE, optB86b-vdW, in our DFT code, 2 runs (96 to 97 atoms): 16 to 31 s each on one H100.", "relaxations of a reference crystal or molecule in each functional, in our DFT code, 8 runs (1 to 12 atoms): 6 to 52 s each on 8 vCPUs (AMD EPYC).", "a search for forms and paths with the learned potential PET-OMat-S 1.0, which only proposes structures (97 atoms): 1,617 s on 8 vCPUs (AMD EPYC).", "a stretch of the search for the lowest path, which is many r²SCAN relaxations and elastic bands, in our DFT code (97 atoms): 813 s on one H100."]}